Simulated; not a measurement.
{"material": "Pm-3m NbO(110) on I-42d CuGaSe₂(101)", "family": "metals on semiconductors and insulators", "design": {"substrate": "CuGaSe2", "film": "NbO", "fit": 1}, "method": "One abrupt interface between two stoichiometric slabs in vacuum, at 0 K, with the film strained to the substrate. Indices are on the axes of each space group's standard setting. Each crystal was relaxed beforehand in r²SCAN+rVV10 in VASP. The learned potential PET-MAD ranked its faces and endings, and with D3 chose the arrangement, and but for magnetic metals and some other magnets set the film's thinning and inner displacements and each slab's far face, which DFT holds as they are. r²SCAN+rVV10 in our DFT code (PAW, 480 eV, dipole correction) relaxed up to 6 Å on each side of the interface, and the same atoms of each slab alone, for up to three pairs of endings. The values are those of the pair with the highest work of separation less the cost of its two cuts, which is the potential's less what the bare slabs gain in DFT. Band edges are those of the unstrained bulk crystals in HSE06, plus any spin–orbit shift from r²SCAN in VASP, lined up by the atoms' potentials in each slab's middle, and followed to the interface along any field there.", "check_against_measurements": {"summary": "The barriers were compared with published measurements on 249 pairs, whatever face was measured and with a pair's two barriers related by its measured gap, and were 0.45 eV off for electrons and 0.53 for holes (root mean square), with the largest misses on wide gaps. Their differences between two substrates under one metal beat predicting none, though for electrons only narrowly without the gaps of over 5 eV, but those between two metals on one substrate didn't: they were 0.44 eV off against 0.38, though 70% of those measured at 0.2 eV or more had the right sign. The works were compared with those of 62 pairs, mostly from liquid drops on ceramics or glass and then raised by 28% (the median by which the solid metals' calculated surface energies exceed their liquids' measured surface tensions), and were 0.76 J/m² too high on average, most of all on nitrides, SiC and diamond, and their differences were worse than predicting none (1.04 against 0.54 J/m²). The dipole is unchecked. Where two metals' barriers were calculated to differ by 0.65 eV or more, the measured difference was typically a third of that, so a ranking of metals is the calculation's, and may not hold in real contacts. The 25 electron barriers that were calculated at 0.6 eV or less, with 1.5 eV or more for holes, were 0.5 eV too low on average. About a fifth of the library was added after this comparison: most of its magnets, ordered alloys and semimetals, every crystal of over 24 atoms, and those with Pr, Nd or a noble gas. Eleven electron barriers with those metals, seven of them Cr's, were then 0.77 eV off, or 0.43 without Cr on BN, which was 2.2 eV too low. Three more were stopped unfinished.", "properties": {"electron barrier": {"bar": "missed, with an error in a change of substrate of 0.63 eV, against a bar of 0.40 and 1.31 for predicting no change", "least_change_taken_as_resolved": "0.65 eV"}, "hole barrier": {"bar": "missed, with an error in a change of substrate of 0.80 eV, against a bar of 0.40 and 1.71 for predicting no change", "least_change_taken_as_resolved": "0.8 eV"}}, "failed": {"a barrier's change between two metals on one substrate": "an error of 0.44 eV, against a bar of 0.40 and 0.38 for predicting no change", "work of separation": "an error in a change of 1.04 J/m², against a bar of 0.45 and 0.54 for predicting no change"}}, "known_limit": "Against measurements of liquid metals on crystals with a gap, this method's works of separation did worse than predicting no change. They are those of ideal, clean faces, and can be many times the measured ones, above all on diamond, SiC and nitrides. Our DFT code often warns that a k-mesh, which is shifted off Γ, lacks the crystal's symmetry. For 107 bulk crystals with that warning, the HSE06 gaps were within 0.1 eV of VASP's. Its effect on the slabs is untested.", "warnings": ["Nothing tests how far the two crystals would react in time, or whether this interface could be grown. Other faces, endings or oxygen contents can give very different values."], "caution": "Some of these results are doubtful; see the notes after them.", "substrate": {"formula": "CuGaSe2", "space_group": "I-42d", "lattice_lengths_A": [5.594, 5.594, 11.04], "face": "(101)", "cells_in_the_ending": 1, "outer_planes_before_relaxing": "Cu, Se at 0.6 Å, Cu at 1.2 Å, Se at 1.9 Å", "on_the_relaxed_bare_face": "each element's outermost atom lies at a depth of 0.0 Å for Se, 0.6 Å for Cu and 2.1 Å for Ga", "hse06_gap_eV": 1.36, "r2scan_rvv10_gap_without_spin_orbit_coupling_eV": 0.59, "spin_orbit_coupling_included": true, "bare_ionisation_energy_eV": 5.54, "bare_electron_affinity_eV": 4.17}, "film": {"formula": "NbO", "space_group": "Pm-3m", "lattice_lengths_A": [4.208, 4.208, 4.208], "face": "(110)", "cells_in_the_ending": 1, "outer_planes_before_relaxing": "NbO, NbO at 1.5 Å, Nb₂O₂ at 3.0 Å (the cut goes through a plane of Nb₂O₂, and leaves it partly filled, with NbO)", "on_the_relaxed_bare_face": "each element's outermost atom lies at a depth of 0.0 Å for O and 0.4 Å for Nb", "note": "The lattice lengths are the unstrained crystal's, and the bare levels the strained film's.", "bare_work_function_eV": 2.6}, "fit": "4 cells of NbO(110) on 3 of CuGaSe₂(101), with [1-12] along [1-3-1], in 103.9 Å² and 216 atoms; the film is strained by +4.0% and −0.3% in the plane and −1.9% along its normal", "values": {"electron_barrier_eV": 0.49, "hole_barrier_eV": 0.88, "work_of_separation_J_per_m2": 1.6, "shortest_distance_across_A": 2.5, "interface_dipole_eV": -2.06}, "standard_errors": {}, "definitions": {"electron_barrier_eV": "The substrate's conduction edge less the Fermi level.", "hole_barrier_eV": "The Fermi level less the substrate's valence edge.", "work_of_separation_J_per_m2": "The energy to part the interface into two relaxed slabs, with the film still strained.", "shortest_distance_across_A": "The shortest distance between an atom of the substrate and one of the film.", "interface_dipole_eV": "How far joining raises the film's levels against the substrate's, from where a common vacuum level puts them."}, "search": ["the learned potential PET-MAD, with D3's dispersion, relaxed 32 placings of 2 pairs of endings, and has a work of separation of 1.53 J/m² for this one", "CuGaSe₂ ends, before relaxing and in one cell of its face, in Cu, Se at 0.6 Å, Cu at 1.2 Å, Se at 1.9 Å", "NbO ends, before relaxing and in one cell of its face, in NbO, NbO at 1.5 Å, Nb₂O₂ at 3.0 Å (the cut goes through a plane of Nb₂O₂, and leaves it partly filled, with NbO)"], "other_endings": ["in the same DFT with CuGaSe₂ ending in Se, Ga at 0.6 Å, Se at 1.3 Å, Ga at 1.9 Å, which ranks 0.17 J/m² behind: electron barrier 0.71 eV, hole barrier 0.65 eV, dipole −2.39 eV and work of separation 1.43 J/m², with a bare ionisation energy of 5.65 eV for CuGaSe₂ and O–Ga nearest across (its joined cell's furthest atom, of Ga, moved 2.21 Å; less sure, for a rearranged joined cell and the start of a reaction or of mixing)"], "bonding": "shortest distance across 2.50 Å (O–Cu, the film's atom first); contacts within 1.17 times their covalent radii and 0.7 Å of both atoms' shortest: Nb–Se 7.7 per nm² at 2.60–3.18 Å, Nb–Cu 16.4 per nm² at 2.61–3.20 Å, Nb–Ga 1.0 per nm² at 3.12 Å", "structure": {"cell_A": [[8.391, 6.188, 0.0], [-8.391, 6.188, 0.0], [0.0, 0.0, 50.4]], "symbols": "Se Ga Se Ga Se Cu Se Cu Se Ga Se Ga Se Cu Se Cu Se Ga Se Ga Se Cu Se Cu Se Ga Se Ga Se Cu Se Cu Se Ga Se Ga Se Cu Se Cu Se Ga Se Ga Se Cu Se Cu Se Ga Se Ga Se Cu Se Cu Se Ga Se Ga Se Cu Se Cu Se Ga Se Ga Se Cu Se Cu Se Ga Se Ga Se Cu Se Cu Se Ga Se Ga Se Cu Se Cu Se Ga Se Ga Se Cu Se Cu Se Ga Se Ga Se Cu Se Cu Se Ga Se Ga Se Cu Se Cu Se Ga Se Ga Se Cu Se Cu Nb O Nb O Nb Nb O O Nb O Nb Nb O O Nb O Nb Nb O O Nb O Nb O Nb O Nb O Nb Nb O O Nb O Nb Nb O O Nb O Nb Nb O O Nb O Nb O Nb O Nb O Nb Nb O O Nb O Nb Nb O O Nb O Nb Nb O O Nb O Nb O Nb O Nb O Nb Nb O O Nb O Nb Nb O O Nb O Nb Nb O O Nb O Nb O", "substrate_atoms": 120, "positions_from_the_learned_potential_A": [[-6.98, 5.31, 6.99], [-0.39, 7.03, 8.17], [-1.48, 9.1, 8.0], [-0.01, 10.85, 8.77], [1.48, 6.61, 9.55], [2.91, 8.52, 9.99], [1.4, 10.29, 10.69], [-5.63, 5.98, 11.3], [-1.4, 7.85, 11.92], [-0.0, 9.72, 12.56], [-4.22, 5.39, 13.19], [2.8, 7.25, 13.81], [1.4, 9.13, 14.45], [-5.59, 4.79, 15.06], [-1.38, 6.65, 15.68], [-0.0, 8.52, 16.3], [-4.2, 4.18, 16.91], [-0.0, 12.24, 17.55], [1.38, 7.92, 18.18], [2.8, 9.78, 18.8], [-6.99, 5.47, 19.44], [-0.0, 7.32, 20.05], [-1.38, 9.18, 20.67], [-0.0, 11.05, 21.29], [1.4, 6.71, 21.9], [2.8, 8.58, 22.54], [1.38, 10.45, 23.17], [-5.59, 6.12, 23.79], [-1.4, 7.99, 24.43], [-0.0, 9.85, 25.04], [-4.17, 5.52, 25.66], [2.82, 7.36, 26.29], [1.34, 9.15, 26.87], [-5.78, 4.93, 27.32], [-1.28, 6.71, 28.27], [0.22, 8.54, 28.96], [-4.59, 4.5, 29.31], [-3.1, 6.34, 29.67], [1.58, 7.82, 30.96], [6.27, 7.62, 31.32], [4.21, 5.31, 6.99], [-5.99, 7.03, 8.17], [1.31, 2.91, 8.0], [2.79, 4.66, 8.77], [-4.11, 6.61, 9.55], [-2.68, 8.52, 9.99], [4.2, 4.11, 10.69], [5.56, 5.98, 11.3], [1.39, 1.67, 11.92], [2.8, 3.53, 12.56], [6.97, 5.39, 13.19], [-2.8, 7.25, 13.81], [-4.2, 9.13, 14.45], [5.59, 4.79, 15.06], [-6.97, 6.65, 15.68], [2.8, 2.33, 16.3], [-1.4, 10.37, 16.91], [2.8, 6.06, 17.55], [-4.22, 7.92, 18.18], [-2.8, 9.78, 18.8], [4.2, 5.47, 19.44], [-5.59, 7.32, 20.05], [1.42, 2.99, 20.67], [2.8, 4.86, 21.29], [-4.2, 6.71, 21.9], [-2.8, 8.58, 22.54], [4.17, 4.26, 23.17], [5.59, 6.12, 23.79], [1.4, 1.81, 24.43], [2.8, 3.66, 25.04], [7.01, 5.52, 25.66], [-2.66, 7.28, 26.38], [-4.08, 9.18, 26.79], [5.46, 5.03, 27.45], [-7.07, 6.83, 28.03], [2.92, 2.38, 28.65], [-1.38, 10.52, 29.2], [8.17, 6.29, 29.83], [-4.14, 8.21, 30.76], [-1.95, 7.48, 31.65], [-1.38, 5.31, 6.99], [5.2, 7.03, 8.17], [4.11, 9.1, 8.0], [-2.81, 4.66, 8.77], [7.08, 6.61, 9.55], [0.11, 2.34, 9.99], [-1.4, 4.11, 10.69], [-0.03, 5.98, 11.3], [4.19, 7.85, 11.92], [-2.8, 3.53, 12.56], [1.38, 5.39, 13.19], [-0.0, 1.06, 13.81], [-1.4, 2.94, 14.45], [-0.0, 4.79, 15.06], [4.22, 6.65, 15.68], [-2.8, 2.33, 16.3], [1.4, 4.18, 16.91], [-2.8, 6.06, 17.55], [-1.42, 1.73, 18.18], [-0.0, 3.59, 18.8], [-1.4, 5.47, 19.44], [5.59, 7.32, 20.05], [4.22, 9.18, 20.67], [-2.8, 4.86, 21.29], [6.99, 6.71, 21.9], [-0.0, 2.4, 22.54], [-1.42, 4.26, 23.17], [-0.0, 6.12, 23.79], [4.2, 7.99, 24.43], [-2.8, 3.66, 25.04], [1.42, 5.52, 25.66], [-0.17, 1.33, 26.24], [-1.52, 3.11, 27.09], [0.08, 4.82, 27.56], [4.25, 6.96, 28.15], [-2.77, 2.66, 29.3], [1.92, 4.49, 29.1], [3.93, 7.33, 30.58], [0.17, 2.07, 31.05], [-6.13, 7.32, 31.72], [-1.92, 2.04, 43.0], [0.18, 2.32, 43.41], [0.18, 3.36, 41.68], [6.47, 6.65, 41.84], [6.47, 5.11, 40.45], [-1.92, 2.01, 40.38], [0.18, 2.01, 40.21], [0.18, 11.35, 40.59], [0.19, 0.34, 38.91], [-1.92, 3.53, 38.92], [-1.91, 1.93, 37.45], [6.48, 5.03, 37.45], [0.19, 11.22, 37.45], [0.19, 1.93, 37.45], [0.24, 3.45, 35.98], [6.49, 6.58, 36.02], [6.49, 5.12, 34.51], [-1.9, 1.93, 34.51], [0.18, 1.93, 34.45], [0.18, 11.26, 34.58], [0.03, 0.23, 32.87], [-1.87, 3.5, 33.26], [6.38, 4.82, 31.74], [0.24, 10.93, 31.7], [2.28, 2.04, 43.0], [-4.02, 8.51, 43.41], [4.38, 3.36, 41.68], [-6.12, 6.65, 41.84], [-6.11, 5.11, 40.45], [2.28, 2.01, 40.38], [-4.01, 8.2, 40.21], [-4.02, 5.16, 40.59], [-4.01, 6.53, 38.91], [2.28, 3.53, 38.92], [2.28, 1.93, 37.45], [-6.11, 5.03, 37.45], [-4.01, 5.03, 37.45], [-4.01, 8.12, 37.45], [4.32, 3.43, 35.97], [-6.13, 6.61, 35.98], [-6.12, 5.04, 34.57], [2.26, 2.09, 34.52], [-4.03, 8.14, 34.41], [-4.0, 5.09, 34.64], [-4.02, 6.37, 32.99], [2.27, 3.57, 33.07], [-6.08, 4.63, 31.76], [-3.97, 4.71, 31.91], [2.28, 8.23, 43.0], [4.37, 8.51, 43.41], [-4.01, 3.36, 41.68], [2.27, 6.65, 41.84], [2.28, 5.11, 40.45], [2.28, 8.2, 40.38], [4.38, 8.2, 40.21], [4.37, 5.16, 40.59], [4.39, 6.53, 38.91], [2.28, 9.72, 38.92], [2.28, 8.12, 37.45], [2.28, 5.03, 37.45], [4.38, 5.03, 37.45], [4.38, 8.12, 37.45], [-4.06, 3.45, 35.98], [2.29, 6.57, 36.02], [2.28, 4.99, 34.57], [2.29, 8.19, 34.63], [4.38, 8.14, 34.43], [4.37, 5.06, 34.62], [4.52, 6.44, 33.05], [2.3, 9.64, 33.26], [2.21, 5.06, 31.73], [4.34, 5.01, 31.61], [-1.92, 8.23, 43.0], [0.18, 8.51, 43.41], [0.18, 9.55, 41.68], [-1.92, 6.65, 41.84], [-1.92, 5.11, 40.45], [-1.92, 8.2, 40.38], [0.18, 8.2, 40.21], [0.18, 5.16, 40.59], [0.19, 6.53, 38.91], [-1.92, 9.72, 38.92], [-1.91, 8.12, 37.45], [-1.91, 5.03, 37.45], [0.19, 5.03, 37.45], [0.19, 8.12, 37.45], [0.23, 9.64, 35.98], [-1.92, 6.61, 36.01], [-1.9, 5.15, 34.5], [-1.93, 8.1, 34.45], [0.19, 8.16, 34.43], [0.19, 5.12, 34.61], [0.17, 6.51, 32.98], [-1.98, 9.69, 33.19], [-1.86, 4.81, 31.82], [0.15, 4.98, 31.64]], "relaxed_positions_A": [[-6.98, 5.31, 6.99], [-0.39, 7.03, 8.17], [-1.48, 9.1, 8.0], [-0.01, 10.85, 8.77], [1.48, 6.61, 9.55], [2.91, 8.52, 9.99], [1.4, 10.29, 10.69], [-5.63, 5.98, 11.3], [-1.4, 7.85, 11.92], [0.0, 9.72, 12.56], [-4.22, 5.39, 13.19], [2.8, 7.25, 13.81], [1.4, 9.13, 14.45], [-5.59, 4.79, 15.06], [-1.38, 6.65, 15.68], [0.0, 8.52, 16.3], [-4.2, 4.18, 16.91], [0.0, 12.24, 17.55], [1.38, 7.92, 18.18], [2.8, 9.78, 18.8], [-6.99, 5.47, 19.44], [0.0, 7.32, 20.05], [-1.38, 9.18, 20.67], [0.0, 11.05, 21.29], [1.4, 6.71, 21.9], [2.8, 8.58, 22.54], [1.38, 10.45, 23.17], [-5.59, 6.12, 23.79], [-1.4, 7.99, 24.43], [0.0, 9.85, 25.04], [-4.17, 5.52, 25.66], [2.85, 7.35, 26.33], [1.33, 9.13, 26.85], [-5.79, 4.91, 27.32], [-1.27, 6.72, 28.22], [0.24, 8.53, 28.98], [-4.64, 4.44, 29.32], [-3.1, 6.24, 29.55], [1.54, 7.81, 30.94], [6.33, 7.4, 31.45], [4.21, 5.31, 6.99], [-5.99, 7.03, 8.17], [1.31, 2.91, 8.0], [2.79, 4.66, 8.77], [-4.11, 6.61, 9.55], [-2.68, 8.52, 9.99], [4.2, 4.11, 10.69], [5.56, 5.98, 11.3], [1.39, 1.67, 11.92], [2.8, 3.53, 12.56], [6.97, 5.39, 13.19], [-2.8, 7.25, 13.81], [-4.2, 9.13, 14.45], [5.59, 4.79, 15.06], [-6.97, 6.65, 15.68], [2.8, 2.33, 16.3], [-1.4, 10.37, 16.91], [2.8, 6.06, 17.55], [-4.22, 7.92, 18.18], [-2.8, 9.78, 18.8], [4.2, 5.47, 19.44], [-5.59, 7.32, 20.05], [1.42, 2.99, 20.67], [2.8, 4.86, 21.29], [-4.2, 6.71, 21.9], [-2.8, 8.58, 22.54], [4.17, 4.26, 23.17], [5.59, 6.12, 23.79], [1.4, 1.81, 24.43], [2.8, 3.66, 25.04], [7.01, 5.52, 25.66], [-2.68, 7.3, 26.36], [-4.09, 9.18, 26.78], [5.44, 5.05, 27.45], [-7.08, 6.83, 28.01], [2.91, 2.37, 28.66], [-1.39, 10.49, 29.18], [8.21, 6.23, 29.85], [-4.07, 8.1, 30.72], [-1.95, 7.28, 31.7], [-1.38, 5.31, 6.99], [5.2, 7.03, 8.17], [4.11, 9.1, 8.0], [-2.81, 4.66, 8.77], [7.08, 6.61, 9.55], [0.11, 2.34, 9.99], [-1.4, 4.11, 10.69], [-0.03, 5.98, 11.3], [4.19, 7.85, 11.92], [-2.8, 3.53, 12.56], [1.38, 5.39, 13.19], [0.0, 1.06, 13.81], [-1.4, 2.94, 14.45], [0.0, 4.79, 15.06], [4.22, 6.65, 15.68], [-2.8, 2.33, 16.3], [1.4, 4.18, 16.91], [-2.8, 6.06, 17.55], [-1.42, 1.73, 18.18], [0.0, 3.59, 18.8], [-1.4, 5.47, 19.44], [5.59, 7.32, 20.05], [4.22, 9.18, 20.67], [-2.8, 4.86, 21.29], [6.99, 6.71, 21.9], [0.0, 2.4, 22.54], [-1.42, 4.26, 23.17], [0.0, 6.12, 23.79], [4.2, 7.99, 24.43], [-2.8, 3.66, 25.04], [1.42, 5.52, 25.66], [-0.17, 1.34, 26.24], [-1.54, 3.1, 27.11], [0.07, 4.79, 27.54], [4.3, 7.0, 28.19], [-2.65, 2.71, 29.47], [1.94, 4.51, 29.08], [3.98, 7.27, 30.62], [0.23, 1.95, 31.15], [-6.03, 7.16, 31.7], [-1.89, 1.86, 43.01], [0.2, 2.14, 43.43], [0.21, 3.17, 41.69], [6.5, 6.47, 41.86], [6.5, 4.93, 40.47], [-1.89, 1.82, 40.4], [0.21, 1.82, 40.23], [0.21, 11.16, 40.6], [0.22, 0.15, 38.92], [-1.89, 3.34, 38.93], [-1.88, 1.74, 37.47], [6.51, 4.84, 37.47], [0.21, 11.03, 37.47], [0.21, 1.74, 37.47], [0.22, 3.25, 36.01], [6.52, 6.4, 36.04], [6.52, 4.92, 34.54], [-1.87, 1.77, 34.56], [0.21, 1.76, 34.48], [0.2, 11.07, 34.61], [0.22, 0.02, 32.89], [-1.83, 3.34, 33.26], [6.41, 4.66, 31.73], [0.25, 10.78, 31.69], [2.31, 1.86, 43.01], [-3.99, 8.33, 43.43], [4.41, 3.17, 41.69], [-6.09, 6.47, 41.86], [-6.09, 4.93, 40.47], [2.31, 1.82, 40.4], [-3.99, 8.01, 40.23], [-3.99, 4.97, 40.6], [-3.98, 6.34, 38.92], [2.31, 3.34, 38.93], [2.31, 1.74, 37.47], [-6.08, 4.84, 37.47], [-3.98, 4.84, 37.47], [-3.98, 7.93, 37.47], [4.42, 3.25, 36.0], [-6.09, 6.44, 36.02], [-6.1, 4.96, 34.55], [2.29, 1.81, 34.51], [-4.0, 7.96, 34.44], [-3.98, 4.89, 34.65], [-4.01, 6.2, 33.05], [2.3, 3.41, 33.14], [-6.07, 4.43, 31.78], [-3.94, 4.56, 31.9], [2.31, 8.05, 43.01], [4.4, 8.33, 43.43], [-3.98, 3.17, 41.69], [2.3, 6.47, 41.86], [2.3, 4.93, 40.47], [2.31, 8.01, 40.4], [4.41, 8.01, 40.23], [4.4, 4.97, 40.6], [4.41, 6.34, 38.92], [2.31, 9.53, 38.93], [2.31, 7.93, 37.47], [2.31, 4.84, 37.47], [4.41, 4.84, 37.47], [4.41, 7.93, 37.47], [-3.97, 3.27, 36.02], [2.32, 6.39, 36.06], [2.31, 4.92, 34.54], [2.32, 7.91, 34.59], [4.41, 7.97, 34.46], [4.4, 4.86, 34.63], [4.47, 6.28, 33.08], [2.32, 9.5, 33.35], [2.27, 4.83, 31.76], [4.37, 4.81, 31.66], [-1.89, 8.05, 43.01], [0.2, 8.33, 43.43], [0.21, 9.36, 41.69], [-1.89, 6.47, 41.86], [-1.89, 4.93, 40.47], [-1.89, 8.01, 40.4], [0.21, 8.01, 40.23], [0.21, 4.97, 40.6], [0.22, 6.34, 38.92], [-1.89, 9.53, 38.93], [-1.88, 7.93, 37.47], [-1.88, 4.84, 37.47], [0.21, 4.84, 37.47], [0.21, 7.93, 37.47], [0.2, 9.45, 36.01], [-1.88, 6.42, 36.03], [-1.86, 4.95, 34.55], [-1.89, 7.96, 34.49], [0.22, 8.0, 34.46], [0.22, 4.91, 34.61], [0.22, 6.34, 33.05], [-1.93, 9.55, 33.18], [-1.87, 4.63, 31.8], [0.18, 4.87, 31.67]], "largest_force_eV_per_A": 0.062}, "notes_on_the_results": {"warnings": ["The joined cell has rearranged, moving an atom of Cu in CuGaSe₂ by 4.3 Å, and another search could end elsewhere.", "The crystals have begun to react or mix, and the values include that. These atoms have lost at least half of their shortest bonds to their own crystal, and are bonded to the other: 2 Cu of CuGaSe₂ (from Se to Nb) and 1 Se of CuGaSe₂ (from Cu to Nb)."]}, "run_times": ["structure search with the learned potential PET-MAD and D3 (216 atoms): 634 s on 16 vCPUs (AMD EPYC).", "r²SCAN+rVV10 potentials and edges of a bulk crystal in our DFT code (8 atoms): 7 s on 16 vCPUs (AMD EPYC).", "HSE06 band edges of a bulk crystal in our DFT code (8 atoms): 14 s on 16 vCPUs (AMD EPYC).", "r²SCAN+rVV10 relaxation of a slab in our DFT code, 6 runs (96 to 216 atoms): 181 to 4,226 s each on 16 vCPUs (Intel Xeon).", "r²SCAN+rVV10 single point of a slab in our DFT code, 2 runs (216 atoms): 523 to 1,074 s each on 60 vCPUs (AMD EPYC, Intel Xeon).", "r²SCAN+rVV10 single point of a slab in our DFT code, 3 runs (96 to 120 atoms): 103 to 625 s each on 16 vCPUs (Intel Xeon)."]}